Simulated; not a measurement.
{"material": "Fm-3m Mg₂Si(111) on F-43m BeTe(110)", "family": "junctions of semiconductors and insulators", "design": {"substrate": "BeTe", "film": "Mg2Si", "fit": 1}, "method": "One abrupt interface between two stoichiometric slabs in vacuum, at 0 K, with the film strained to the substrate. Indices are on the axes of each space group's standard setting. Each crystal was relaxed beforehand in r²SCAN+rVV10 in VASP. The learned potential PET-MAD ranked its faces and endings, and with D3 chose the arrangement, and but for magnetic metals and some other magnets set the film's thinning and inner displacements and each slab's far face, which DFT holds as they are. r²SCAN+rVV10 in our DFT code (PAW, 480 eV, dipole correction) relaxed up to 6 Å on each side of the interface, and the same atoms of each slab alone, for up to three pairs of endings. The values are those of the pair with the highest work of separation less the cost of its two cuts, which is the potential's less what the bare slabs gain in DFT. Band edges are those of the unstrained bulk crystals in HSE06, plus any spin–orbit shift from r²SCAN in VASP, lined up by the atoms' potentials in each slab's middle, and followed to the interface along any field there.", "check_against_measurements": {"summary": "The valence offsets were compared with published measurements on 103 pairs, whatever face was measured, and the conduction offsets on 40, many of them derived from measured gaps. They were 0.91 and 0.93 eV off (root mean square). Half of the valence offsets were within 0.38 eV, but 19 missed by over 1 eV, and the worst by 3.9 eV. Sorted afterwards, those with a face that is said to be made neutral by a partly filled plane, or with a warning of a field, did no better than predicting no change, and those with a gap of over 6 eV were about 1.2 eV off. The work and the dipole are unchecked. About a fifth of the library was added after this comparison: most of its magnets, ordered alloys and semimetals, every crystal of over 24 atoms, and those with Pr, Nd or a noble gas.", "properties": {"valence offset": {"bar": "missed, with a mean error in a change of 0.92 eV, against a bar of 0.35 and 1.76 for predicting no change", "least_change_taken_as_resolved": "0.95 eV"}, "conduction offset": {"bar": "missed, with a mean error in a change of 0.70 eV, against a bar of 0.35 and 1.42 for predicting no change", "least_change_taken_as_resolved": "0.95 eV"}}}, "known_limit": "Our DFT code often warns that a k-mesh, which is shifted off Γ, lacks the crystal's symmetry. For 107 bulk crystals with that warning, the HSE06 gaps were within 0.1 eV of VASP's. Its effect on the slabs is untested.", "warnings": ["Nothing tests how far the two crystals would react in time, or whether this interface could be grown. Other faces, endings or oxygen contents can give very different values."], "substrate": {"formula": "BeTe", "space_group": "F-43m", "lattice_lengths_A": [5.645, 5.645, 5.645], "face": "(110)", "cells_in_the_ending": 1, "outer_planes_before_relaxing": "BeTe, BeTe at 2.0 Å", "on_the_relaxed_bare_face": "each element's outermost atom lies at a depth of 0.0 Å for Te and 0.6 Å for Be", "hse06_gap_eV": 2.38, "r2scan_rvv10_gap_without_spin_orbit_coupling_eV": 2.3, "spin_orbit_coupling_included": true, "bare_ionisation_energy_eV": 5.42, "bare_electron_affinity_eV": 3.03}, "film": {"formula": "Mg2Si", "space_group": "Fm-3m", "lattice_lengths_A": [6.322, 6.322, 6.322], "face": "(111)", "cells_in_the_ending": 1, "outer_planes_before_relaxing": "Mg, Si at 0.9 Å, Mg at 1.8 Å", "on_the_relaxed_bare_face": "each element's outermost atom lies at a depth of 0.0 Å for Mg and 0.6 Å for Si", "note": "The lattice lengths are the unstrained crystal's, and the bare levels the strained film's.", "hse06_gap_eV": 0.54, "r2scan_rvv10_gap_without_spin_orbit_coupling_eV": 0.4, "spin_orbit_coupling_included": false, "bare_ionisation_energy_eV": 3.63, "bare_electron_affinity_eV": 3.09}, "fit": "5 cells of Mg₂Si(111) on 4 of BeTe(110), with [1-21] along [1-10], in 90.1 Å² and 185 atoms; the film is strained by +3.1% and +1.0% in the plane and −0.8% along its normal", "values": {"valence_offset_eV": 1.1, "conduction_offset_eV": -0.74, "work_of_separation_J_per_m2": 0.39, "shortest_distance_across_A": 2.33, "interface_dipole_eV": -0.69, "alignment": "straddling (type I), with the lower conduction edge in Mg₂Si and the higher valence edge in Mg₂Si"}, "standard_errors": {}, "definitions": {"valence_offset_eV": "The film's valence edge less the substrate's.", "conduction_offset_eV": "The film's conduction edge less the substrate's.", "work_of_separation_J_per_m2": "The energy to part the interface into two relaxed slabs, with the film still strained.", "shortest_distance_across_A": "The shortest distance between an atom of the substrate and one of the film.", "interface_dipole_eV": "How far joining raises the film's levels against the substrate's, from where a common vacuum level puts them."}, "search": ["the learned potential PET-MAD, with D3's dispersion, relaxed 32 placings, and has a work of separation of 0.57 J/m² for this one", "BeTe ends, before relaxing and in one cell of its face, in BeTe, BeTe at 2.0 Å", "Mg₂Si ends, before relaxing and in one cell of its face, in Mg, Si at 0.9 Å, Mg at 1.8 Å"], "other_endings": [], "bonding": "shortest distance across 2.33 Å (Si–Be, the film's atom first); contacts within 1.17 times their covalent radii and 0.7 Å of both atoms' shortest: Si–Be 1.1 per nm² at 2.33 Å, Mg–Te 4.4 per nm² at 2.82–3.13 Å", "structure": {"cell_A": [[-7.983, 0.0, 0.0], [-3.992, -11.29, 0.0], [0.0, 0.0, 57.6]], "symbols": "Be Te Be Te Be Te Be Te Be Te Be Te Be Te Be Te Be Te Be Te Be Te Be Te Be Te Be Te Be Te Be Te Be Te Be Te Be Te Be Te Be Te Be Te Be Te Be Te Be Te Be Te Be Te Be Te Be Te Be Te Be Te Be Te Be Te Be Te Be Te Be Te Be Te Be Te Be Te Be Te Mg Si Mg Mg Si Mg Mg Si Mg Mg Si Mg Mg Si Mg Mg Si Mg Mg Si Mg Mg Si Mg Mg Si Mg Mg Si Mg Mg Si Mg Mg Si Mg Mg Si Mg Mg Si Mg Mg Si Mg Mg Si Mg Mg Si Mg Mg Si Mg Mg Si Mg Mg Si Mg Mg Si Mg Mg Si Mg Mg Si Mg Mg Si Mg Mg Si Mg Mg Si Mg Mg Si Mg Mg Si Mg Mg Si Mg Mg Si Mg Mg Si Mg Mg Si Mg Mg Si Mg Mg Si Mg Mg Si Mg", "substrate_atoms": 80, "positions_from_the_learned_potential_A": [[-5.98, -3.23, 7.37], [-7.98, -4.34, 6.73], [-7.98, -5.63, 8.81], [-5.98, -1.41, 8.9], [-5.99, -2.83, 10.89], [-7.98, -4.25, 10.86], [-7.98, -5.64, 12.86], [-5.99, -1.41, 12.86], [-5.99, -2.82, 14.85], [-7.98, -4.23, 14.85], [-7.98, -5.64, 16.85], [-5.99, -1.41, 16.85], [-5.99, -2.82, 18.85], [-7.98, -4.23, 18.85], [-7.98, -5.64, 20.8], [-5.99, -1.4, 20.85], [-5.99, -2.78, 22.84], [-7.96, -4.21, 22.83], [-7.97, -5.98, 24.37], [-6.01, -1.47, 24.98], [-1.99, -3.23, 7.37], [-3.99, -4.34, 6.73], [-3.99, -5.63, 8.81], [-1.99, -1.41, 8.9], [-1.99, -2.83, 10.89], [-3.99, -4.25, 10.86], [-3.99, -5.64, 12.86], [-2.0, -1.41, 12.86], [-2.0, -2.82, 14.85], [-3.99, -4.23, 14.85], [-3.99, -5.64, 16.85], [-2.0, -1.41, 16.85], [-2.0, -2.82, 18.85], [-3.99, -4.23, 18.85], [-4.0, -5.64, 20.8], [-2.0, -1.43, 20.85], [-2.0, -2.84, 22.84], [-4.01, -4.2, 22.82], [-4.01, -5.98, 24.35], [-2.0, -1.46, 24.87], [-5.98, -8.88, 7.37], [-7.98, -9.99, 6.73], [-7.98, -11.28, 8.81], [-5.98, -7.05, 8.9], [-5.99, -8.48, 10.89], [-7.98, -9.89, 10.86], [-3.99, 0.0, 12.86], [-5.99, -7.06, 12.86], [-5.99, -8.47, 14.85], [-7.98, -9.88, 14.85], [-3.99, 0.0, 16.85], [-5.99, -7.06, 16.85], [-5.99, -8.47, 18.85], [-7.98, -9.88, 18.85], [-3.98, -0.01, 20.79], [-5.99, -7.05, 20.84], [-6.0, -8.45, 22.82], [-7.98, -9.86, 22.81], [-4.02, -0.32, 24.36], [-5.98, -7.17, 24.94], [-9.97, -8.88, 7.37], [-3.99, -9.99, 6.73], [-3.99, -11.28, 8.81], [-9.98, -7.05, 8.9], [-9.98, -8.48, 10.89], [-3.99, -9.89, 10.86], [0.0, 0.0, 12.86], [-9.98, -7.06, 12.86], [-9.98, -8.47, 14.85], [-3.99, -9.88, 14.85], [-7.98, 0.0, 16.85], [-9.98, -7.06, 16.85], [-9.98, -8.47, 18.85], [-3.99, -9.88, 18.85], [-0.01, -0.0, 20.8], [-9.98, -7.05, 20.86], [-9.97, -8.48, 22.81], [-4.0, -9.84, 22.8], [-7.98, -0.3, 24.35], [-9.98, -7.11, 24.88], [-3.02, -4.38, 50.87], [-8.34, -4.38, 50.25], [-9.67, -6.63, 49.27], [-8.33, -4.38, 47.49], [-9.66, -6.64, 46.57], [-3.01, -4.38, 45.69], [-9.66, -6.64, 43.86], [-3.01, -4.38, 42.97], [-8.33, -4.38, 42.07], [-3.01, -4.38, 40.24], [-8.33, -4.38, 39.35], [-9.66, -6.64, 38.45], [-8.33, -4.38, 36.62], [-9.66, -6.64, 35.73], [-3.01, -4.38, 34.83], [-9.66, -6.64, 33.0], [-2.99, -4.38, 32.15], [-8.32, -4.38, 31.17], [-2.99, -4.38, 29.42], [-8.32, -4.39, 28.43], [-9.68, -6.68, 27.71], [-7.01, -6.63, 50.87], [-4.35, -6.64, 50.25], [-5.68, -8.89, 49.27], [-4.34, -6.64, 47.49], [-5.67, -8.89, 46.57], [-7.0, -6.64, 45.69], [-5.67, -8.89, 43.86], [-7.0, -6.64, 42.97], [-4.34, -6.64, 42.07], [-7.0, -6.64, 40.24], [-4.34, -6.64, 39.35], [-5.67, -8.89, 38.45], [-4.34, -6.64, 36.62], [-5.67, -8.89, 35.73], [-7.0, -6.64, 34.83], [-5.67, -8.89, 33.0], [-7.01, -6.64, 32.13], [-4.34, -6.63, 31.21], [-7.0, -6.66, 29.4], [-4.34, -6.61, 28.53], [-5.69, -8.81, 27.57], [-7.01, -11.15, 50.87], [-4.35, -11.15, 50.25], [-1.68, -2.12, 49.27], [-4.34, -11.15, 47.49], [-1.68, -2.12, 46.57], [-7.0, -11.15, 45.69], [-1.67, -2.12, 43.86], [-7.0, -11.15, 42.97], [-4.34, -11.15, 42.07], [-7.0, -11.15, 40.24], [-4.34, -11.15, 39.35], [-1.68, -2.12, 38.45], [-4.34, -11.15, 36.62], [-1.68, -2.12, 35.73], [-7.0, -11.15, 34.83], [-1.67, -2.12, 33.0], [-6.99, -11.15, 32.14], [-4.35, -11.14, 31.17], [-6.99, -11.14, 29.38], [-4.35, -11.12, 28.43], [-1.71, -2.14, 27.65], [-11.0, -8.89, 50.87], [-8.34, -8.89, 50.25], [-9.67, -11.15, 49.27], [-8.33, -8.89, 47.49], [-9.66, -11.15, 46.57], [-10.99, -8.89, 45.69], [-9.66, -11.15, 43.86], [-10.99, -8.89, 42.97], [-8.33, -8.89, 42.07], [-10.99, -8.89, 40.24], [-8.33, -8.89, 39.35], [-9.66, -11.15, 38.45], [-8.33, -8.89, 36.62], [-9.66, -11.15, 35.73], [-10.99, -8.89, 34.83], [-9.66, -11.15, 33.0], [-10.99, -8.89, 32.13], [-8.34, -8.91, 31.17], [-11.02, -8.9, 29.38], [-8.33, -8.93, 28.45], [-9.67, -11.2, 27.68], [-7.01, -2.12, 50.87], [-4.35, -2.12, 50.25], [-5.68, -4.38, 49.27], [-4.34, -2.12, 47.49], [-5.67, -4.38, 46.57], [-7.0, -2.12, 45.69], [-5.67, -4.38, 43.86], [-7.0, -2.12, 42.97], [-4.34, -2.12, 42.07], [-7.0, -2.12, 40.24], [-4.34, -2.12, 39.35], [-5.67, -4.38, 38.45], [-4.34, -2.12, 36.62], [-5.67, -4.38, 35.73], [-7.0, -2.12, 34.83], [-5.67, -4.38, 33.0], [-7.01, -2.12, 32.13], [-4.34, -2.12, 31.21], [-7.02, -2.11, 29.39], [-4.33, -2.13, 28.55], [-5.66, -4.35, 27.79]], "relaxed_positions_A": [[-5.98, -3.23, 7.37], [-7.98, -4.34, 6.73], [-7.98, -5.63, 8.81], [-5.98, -1.41, 8.9], [-5.99, -2.83, 10.89], [-7.98, -4.25, 10.86], [-7.98, -5.64, 12.86], [-5.99, -1.41, 12.86], [-5.99, -2.82, 14.85], [-7.98, -4.23, 14.85], [-7.98, -5.64, 16.85], [-5.99, -1.41, 16.85], [-5.99, -2.82, 18.85], [-7.98, -4.23, 18.85], [-7.99, -5.66, 20.82], [-6.01, -1.39, 20.83], [-6.03, -2.75, 22.83], [-7.99, -4.2, 22.82], [-8.01, -5.88, 24.49], [-6.04, -1.58, 24.99], [-1.99, -3.23, 7.37], [-3.99, -4.34, 6.73], [-3.99, -5.63, 8.81], [-1.99, -1.41, 8.9], [-1.99, -2.83, 10.89], [-3.99, -4.25, 10.86], [-3.99, -5.64, 12.86], [-2.0, -1.41, 12.86], [-2.0, -2.82, 14.85], [-3.99, -4.23, 14.85], [-3.99, -5.64, 16.85], [-2.0, -1.41, 16.85], [-2.0, -2.82, 18.85], [-3.99, -4.23, 18.85], [-4.01, -5.66, 20.82], [-2.0, -1.4, 20.83], [-2.0, -2.81, 22.82], [-4.03, -4.18, 22.81], [-4.03, -5.93, 24.4], [-2.05, -1.5, 24.84], [-5.98, -8.88, 7.37], [-7.98, -9.99, 6.73], [-7.98, -11.28, 8.81], [-5.98, -7.05, 8.9], [-5.99, -8.48, 10.89], [-7.98, -9.89, 10.86], [-3.99, 0.0, 12.86], [-5.99, -7.06, 12.86], [-5.99, -8.47, 14.85], [-7.98, -9.88, 14.85], [-3.99, 0.0, 16.85], [-5.99, -7.06, 16.85], [-5.99, -8.47, 18.85], [-7.98, -9.88, 18.85], [-4.0, -0.01, 20.83], [-6.0, -7.07, 20.84], [-5.96, -8.52, 22.82], [-8.01, -9.89, 22.84], [-4.08, -0.35, 24.45], [-6.02, -7.14, 24.87], [-9.97, -8.88, 7.37], [-3.99, -9.99, 6.73], [-3.99, -11.28, 8.81], [-9.98, -7.05, 8.9], [-9.98, -8.48, 10.89], [-3.99, -9.89, 10.86], [0.0, 0.0, 12.86], [-9.98, -7.06, 12.86], [-9.98, -8.47, 14.85], [-3.99, -9.88, 14.85], [-7.98, 0.0, 16.85], [-9.98, -7.06, 16.85], [-9.98, -8.47, 18.85], [-3.99, -9.88, 18.85], [-0.02, 0.06, 20.92], [-9.99, -7.06, 20.84], [-10.06, -8.54, 22.8], [-4.01, -9.94, 22.99], [-8.06, -0.31, 25.68], [-10.01, -7.1, 24.82], [-2.94, -4.38, 50.72], [-8.27, -4.38, 50.1], [-9.59, -6.64, 49.12], [-8.25, -4.38, 47.34], [-9.58, -6.64, 46.42], [-2.93, -4.38, 45.55], [-9.58, -6.64, 43.72], [-2.93, -4.38, 42.82], [-8.25, -4.38, 41.92], [-2.93, -4.38, 40.1], [-8.25, -4.38, 39.2], [-9.58, -6.64, 38.3], [-8.25, -4.38, 36.48], [-9.58, -6.64, 35.58], [-2.93, -4.38, 34.68], [-9.58, -6.64, 32.86], [-2.91, -4.39, 32.0], [-8.25, -4.39, 31.03], [-2.95, -4.39, 29.31], [-8.22, -4.4, 28.25], [-9.59, -6.65, 27.62], [-6.93, -6.64, 50.72], [-4.27, -6.64, 50.1], [-5.6, -8.9, 49.12], [-4.26, -6.64, 47.34], [-5.59, -8.9, 46.42], [-6.92, -6.64, 45.55], [-5.59, -8.9, 43.72], [-6.92, -6.64, 42.82], [-4.26, -6.64, 41.92], [-6.92, -6.64, 40.1], [-4.26, -6.64, 39.2], [-5.59, -8.9, 38.3], [-4.26, -6.64, 36.48], [-5.59, -8.9, 35.58], [-6.92, -6.64, 34.68], [-5.59, -8.9, 32.86], [-6.93, -6.64, 31.97], [-4.26, -6.63, 31.07], [-6.9, -6.63, 29.25], [-4.26, -6.59, 28.36], [-5.64, -8.75, 27.4], [-6.93, -11.15, 50.72], [-4.27, -11.15, 50.1], [-1.61, -2.12, 49.12], [-4.26, -11.15, 47.34], [-1.6, -2.12, 46.42], [-6.92, -11.15, 45.55], [-1.6, -2.12, 43.72], [-6.92, -11.15, 42.82], [-4.26, -11.15, 41.92], [-6.92, -11.15, 40.1], [-4.26, -11.15, 39.2], [-1.6, -2.12, 38.3], [-4.26, -11.15, 36.48], [-1.6, -2.12, 35.58], [-6.92, -11.15, 34.68], [-1.6, -2.12, 32.86], [-6.88, -11.15, 31.94], [-4.25, -11.15, 31.06], [-6.91, -11.13, 29.2], [-4.25, -11.11, 27.95], [-1.7, -2.24, 27.54], [-10.93, -8.89, 50.72], [-8.27, -8.9, 50.1], [-9.59, -11.15, 49.12], [-8.25, -8.9, 47.34], [-9.58, -11.15, 46.42], [-10.91, -8.9, 45.55], [-9.58, -11.15, 43.72], [-10.91, -8.9, 42.82], [-8.25, -8.9, 41.92], [-10.91, -8.9, 40.1], [-8.25, -8.9, 39.2], [-9.58, -11.15, 38.3], [-8.25, -8.9, 36.48], [-9.58, -11.15, 35.58], [-10.91, -8.9, 34.68], [-9.58, -11.15, 32.86], [-10.92, -8.92, 31.92], [-8.25, -8.91, 31.02], [-10.93, -8.89, 29.16], [-8.23, -8.91, 28.3], [-9.49, -11.18, 27.56], [-6.93, -2.12, 50.72], [-4.27, -2.12, 50.1], [-5.6, -4.38, 49.12], [-4.26, -2.12, 47.34], [-5.59, -4.38, 46.42], [-6.92, -2.12, 45.55], [-5.59, -4.38, 43.72], [-6.92, -2.12, 42.82], [-4.26, -2.12, 41.92], [-6.92, -2.12, 40.1], [-4.26, -2.12, 39.2], [-5.59, -4.38, 38.3], [-4.26, -2.12, 36.48], [-5.59, -4.38, 35.58], [-6.92, -2.12, 34.68], [-5.59, -4.38, 32.86], [-6.94, -2.1, 31.93], [-4.25, -2.12, 31.1], [-6.91, -2.14, 29.2], [-4.25, -2.13, 28.45], [-5.55, -4.32, 27.58]], "largest_force_eV_per_A": 0.03}, "run_times": ["structure search with the learned potential PET-MAD and D3 (185 atoms): 329 s on 16 vCPUs (AMD EPYC).", "r²SCAN+rVV10 potentials and edges of a bulk crystal in our DFT code, 2 runs (2 to 3 atoms): 4 to 5 s each on 16 vCPUs (AMD EPYC).", "HSE06 band edges of a bulk crystal in our DFT code, 2 runs (2 to 3 atoms): 6 to 7 s each on 16 vCPUs (AMD EPYC, Intel Xeon).", "r²SCAN+rVV10 relaxation of a slab in our DFT code, 3 runs (80 to 185 atoms): 53 to 650 s each on 16 vCPUs (AMD EPYC).", "r²SCAN+rVV10 single point of a slab in our DFT code, 3 runs (80 to 185 atoms): 45 to 202 s each on 16 vCPUs (AMD EPYC)."]}